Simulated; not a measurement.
{"film": "amorphous In–Zn oxide (In:Zn = 1:1)", "defect": "an added N₂ molecule", "series": "N₂ molecules in amorphous In–Zn oxide (In:Zn = 1:1), from site to site", "method": "Plane-wave PAW DFT in our DFT code, at the one k-point (¼, ¼, ¼) and at the film's own fixed lattice. r²SCAN found the structures, with the middle of a smooth cutoff at 330 eV in the searches and then at 540 eV. HSE06, DD-PBE0 and HISS are single points at those structures, at 510 eV. DD-PBE0 has 1/ε∞ = 0.248 of exact exchange, by the film's calculated ε∞, and HISS is a double range-separated hybrid. An even number of electrons was relaxed without spin, and then tested for a lower magnetic state in r²SCAN, but not in the hybrids. \"HSE06, relaxed\" is no single point, but has each structure converged again in HSE06. At each charge DFT relaxed starting structures about the site. Where a first round of those gave a form of the wanted sort, with an even number of electrons, a learned potential proposed more. The lowest form of that sort was taken, which needn't be the lowest in the cell. Where hops were searched, it then settled, step by step, into any lower minimum that it reaches with its charge kept, either over less than 0.2 eV or, if that minimum is no hop away, by a way no higher than its lowest hop. The film wasn't annealed about it. Only whole, neutral N₂ was searched. The first starts lay within about 3.5 Å of the chosen O, and were followed wherever they relaxed to. No dispersion correction was added, which would lower a molecule's energy in the film. Its turning and rattling are treated as harmonic vibrations, which is crude in a wide void. A formation energy counts from the free molecule at rest. The edges are from a 2×2×2 mesh through Γ. Electrons that spread over more than a quarter of the atoms are the band's, and give no value. Atoms' charges and spins, lengths and harmonic wavenumbers are r²SCAN's, the last with all but the defect's own atoms held. A free energy adds the ideal gases, those atoms' modes and an O₂'s spin states, less the chosen O's three modes for each O of the film that those atoms include or replace, and no other change in the film's vibrations or edges. To see whether the glass itself had relaxed, each of r²SCAN's forms was undone and relaxed, which can miss a gain. A form one hop away wasn't, and may include one. It's the end of a hop that was recorded, and others may end lower. In, Ga and Zn count as bonded to O, F or N within 2.65, 2.35 and 2.5 Å, and to Cl within 0.35 more. Two anions are bonded within 2.1 Å, or 2.3 with Cl. A metal's count of O leaves out an added O₂. Its bond to O is broken or made if it passes that length by 0.15 Å on both sides. Coordinates are in Å from the middle of the defect's anions, or from the O that has most of a lone hole, as are a form's distances to the chosen site and to other forms. The film's change leaves out any atom that is added or taken out, with its bonds.", "film's_making": "The film is modelled by 7 cubic, periodic and stoichiometric cells of 162 atoms, with no surface and no hydrogen of their own. A learned potential cooled each from a melt, at 10 K/ps from 1,900 to 700 K, at no pressure. 5 more of this film's cells were dropped for beginning to crystallise. r²SCAN relaxed the cells to zero pressure, though a cube keeps a shear stress of about 1 GPa, and aged them: it put a vacancy (neutral, and +2) or a proton at each O, or a hydride beside each metal atom, relaxed, undid that and relaxed again, and kept any form that was over 0.04 eV lower with no O–O or metal–metal bond. A wider search can still find lower ones. A sputtered or ALD film isn't made so, and its structure may differ.", "known_errors": "At 30 sites of ten such defects in three compositions, r²SCAN's search was repeated with up to twice the starts and other random shakes. Of their 55 forms, 51 kept their energy within 0.05 eV. The other four differed by 0.3 to 0.5 eV (20 to 35% of r²SCAN's mean gap), two each way, so a search can miss a lower form. In cells four times as large, relaxed again in r²SCAN at the lower cutoff and with no new search, 55 formation energies moved by 0.13 eV, and 39 levels by 0.12 (root mean squares; both about 9% of that gap). Those of charged added O, of two holes and of two trapped electrons moved by up to 0.5. At the same structures, 16 r²SCAN levels differed in VASP by 0.04 eV, and 47 formation energies by 0.08 (root mean squares; 3 and 6% of that gap).", "lab_check": "No energy or level of this defect in an amorphous film was compared with a measurement, so those and their trends with composition are unchecked.", "cell": {"atoms": "In36 Zn36 O90", "side_Å": 12.77, "film's_density_g/cm³": 6.32}, "site": "cell 2, site 124, an O that was chosen beside its cell's widest void", "cell's_gap_eV": {"r²SCAN": 0.89, "HSE06": 2.0, "DD-PBE0": 2.66, "HISS": 2.88, "HSE06, relaxed": 2.04}, "charges": [{"charge": "0", "starting_structures": "27", "it_is": "an N₂ molecule", "bonds": ["N–N at 1.098 Å"], "its_anions": [{"atom": "N", "its_metals_(and_how_many_O_each_has)": "none", "Bader_charge_e": -0.08}, {"atom": "N", "its_metals_(and_how_many_O_each_has)": "none", "Bader_charge_e": -0.04}], "from_the_chosen_site_Å": 2.71, "film's_change": {"furthest_move": "O by 0.26 Å"}, "atoms_within_3.5_Å_xyz": "N 0.46 -0.26 0.16; N -0.46 0.26 -0.16; Zn 0.87 1.44 2.17; O 2.37 0.67 -1.38; Zn -1.28 -0.99 2.32; O -1.90 -1.29 -1.67; O -1.20 1.85 2.01; O 0.44 -0.53 3.02; Zn -0.16 -2.03 -2.36; In 1.36 2.57 -1.18; O -1.33 -2.61 1.16; O 0.90 2.94 0.75; O 0.98 -2.84 -1.06; O -0.66 2.17 -2.25; Zn 0.60 -3.07 0.85; O -2.90 -0.35 1.53; In -2.21 0.59 -2.40; Zn -2.87 1.56 1.14; In 2.82 -1.88 -0.83", "its_own_atoms'_wavenumbers_cm⁻¹": [2343, 224, 204, 197, 177, 150], "formation_energy_eV": {"r²SCAN": 0.77, "HSE06": 1.15, "DD-PBE0": 1.14, "HISS": 1.01, "HSE06, relaxed": 1.16}, "to_add_for_a_free_energy_eV": {"against": "1 bar of N₂", "100 °C": 0.6}}], "note_on_the_runs": "A run of rough relaxations has up to four, with the time of all and the steps of the longest.", "run_times": ["rough r²SCAN relaxations of a search, in our DFT code, 8 runs (162 to 164 atoms): 123 to 830 s each on 4 vCPUs (AMD EPYC, Intel Xeon).", "relaxations with a learned potential, and not DFT (164 atoms): 5 s on one shared H100.", "r²SCAN relaxation and single point, in our DFT code, 2 runs (162 to 164 atoms): 249 to 400 s each on 8 vCPUs (AMD EPYC, AMD EPYC 9755).", "single points in HSE06, DD-PBE0, HISS, with the search for lower states, in our DFT code (164 atoms): 37 s on one H100.", "HSE06 relaxation and single point, in our DFT code (164 atoms): 21 s on one H100.", "r²SCAN force constants by finite differences, in our DFT code, 2 runs (162 to 164 atoms): 411 to 691 s each on 8 vCPUs (AMD EPYC 9755).", "the molecule N₂ in each method, with its modes, in our DFT code (2 atoms): 198 s on 8 vCPUs (Intel Xeon).", "rough r²SCAN relaxations of a search, in our DFT code (162 atoms): 50 s on 8 vCPUs (AMD EPYC).", "single points in HSE06, DD-PBE0, HISS, with the search for lower states, in our DFT code (162 atoms): 70 s on one H200.", "HSE06 relaxation and single point, in our DFT code (162 atoms): 29 s on one H200.", "single points in r²SCAN, HSE06, DD-PBE0, HISS, with the search for lower states, in our DFT code (162 atoms): 122 s on one H200.", "single points in HSE06, with the search for lower states, in our DFT code (162 atoms): 38 s on one H200."]}